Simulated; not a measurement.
{"material": "F-43m BN(110) on Pnma ThSe₂(100)", "family": "junctions of semiconductors and insulators", "design": {"substrate": "ThSe2", "film": "BN F-43m", "fit": 1}, "method": "One abrupt interface between two stoichiometric slabs in vacuum, at 0 K, with the film strained to the substrate. Indices are on the axes of each space group's standard setting. Each crystal was relaxed beforehand in r²SCAN+rVV10 in VASP. The learned potential PET-MAD ranked its faces and endings, and with D3 chose the arrangement, and but for magnetic metals and some other magnets set the film's thinning and inner displacements and each slab's far face, which DFT holds as they are. r²SCAN+rVV10 in our DFT code (PAW, 480 eV, dipole correction) relaxed up to 6 Å on each side of the interface, and the same atoms of each slab alone, for up to three pairs of endings. The values are those of the pair with the highest work of separation less the cost of its two cuts, which is the potential's less what the bare slabs gain in DFT. Band edges are those of the unstrained bulk crystals in HSE06, plus any spin–orbit shift from r²SCAN in VASP, lined up by the atoms' potentials in each slab's middle, and followed to the interface along any field there.", "check_against_measurements": {"summary": "The valence offsets were compared with published measurements on 103 pairs, whatever face was measured, and the conduction offsets on 40, many of them derived from measured gaps. They were 0.91 and 0.93 eV off (root mean square). Half of the valence offsets were within 0.38 eV, but 19 missed by over 1 eV, and the worst by 3.9 eV. Sorted afterwards, those with a face that is said to be made neutral by a partly filled plane, or with a warning of a field, did no better than predicting no change, and those with a gap of over 6 eV were about 1.2 eV off. The work and the dipole are unchecked. About a fifth of the library was added after this comparison: most of its magnets, ordered alloys and semimetals, every crystal of over 24 atoms, and those with Pr, Nd or a noble gas.", "properties": {"valence offset": {"bar": "missed, with a mean error in a change of 0.92 eV, against a bar of 0.35 and 1.76 for predicting no change", "least_change_taken_as_resolved": "0.95 eV"}, "conduction offset": {"bar": "missed, with a mean error in a change of 0.70 eV, against a bar of 0.35 and 1.42 for predicting no change", "least_change_taken_as_resolved": "0.95 eV"}}}, "known_limit": "Our DFT code often warns that a k-mesh, which is shifted off Γ, lacks the crystal's symmetry. For 107 bulk crystals with that warning, the HSE06 gaps were within 0.1 eV of VASP's. Its effect on the slabs is untested.", "warnings": ["Nothing tests how far the two crystals would react in time, or whether this interface could be grown. Other faces, endings or oxygen contents can give very different values."], "caution": "Some of these results are doubtful; see the notes after them.", "substrate": {"formula": "ThSe2", "space_group": "Pnma", "lattice_lengths_A": [7.611, 4.432, 9.085], "face": "(100)", "cells_in_the_ending": 1, "outer_planes_before_relaxing": "Se, Se at 1.3 Å, Th₂ at 2.1 Å, Se at 3.0 Å", "on_the_relaxed_bare_face": "each element's outermost atom lies at a depth of 0.0 Å for Se and 1.7 Å for Th", "hse06_gap_eV": 1.05, "r2scan_rvv10_gap_without_spin_orbit_coupling_eV": 0.93, "spin_orbit_coupling_included": true, "bare_ionisation_energy_eV": 6.29, "bare_electron_affinity_eV": 5.23}, "film": {"formula": "BN", "space_group": "F-43m", "lattice_lengths_A": [3.611, 3.611, 3.611], "face": "(110)", "cells_in_the_ending": 1, "outer_planes_before_relaxing": "BN, BN at 1.3 Å, BN at 2.6 Å", "on_the_relaxed_bare_face": "each element's outermost atom lies at a depth of 0.0 Å for N and 0.2 Å for B", "note": "The lattice lengths are the unstrained crystal's, and the bare levels the strained film's.", "hse06_gap_eV": 5.79, "r2scan_rvv10_gap_without_spin_orbit_coupling_eV": 4.96, "spin_orbit_coupling_included": false, "bare_ionisation_energy_eV": 7.9, "bare_electron_affinity_eV": 2.11}, "fit": "9 cells of BN(110) on 2 of ThSe₂(100), with [1-1-2] along [010], in 80.5 Å² and 270 atoms; the film is strained by +0.2% and −3.1% in the plane and +0.3% along its normal", "values": {"valence_offset_eV": -1.25, "conduction_offset_eV": 3.49, "work_of_separation_J_per_m2": 0.24, "shortest_distance_across_A": 2.72, "interface_dipole_eV": 0.37, "alignment": "straddling (type I), with the lower conduction edge in ThSe₂ and the higher valence edge in ThSe₂"}, "standard_errors": {}, "definitions": {"valence_offset_eV": "The film's valence edge less the substrate's.", "conduction_offset_eV": "The film's conduction edge less the substrate's.", "work_of_separation_J_per_m2": "The energy to part the interface into two relaxed slabs, with the film still strained.", "shortest_distance_across_A": "The shortest distance between an atom of the substrate and one of the film.", "interface_dipole_eV": "How far joining raises the film's levels against the substrate's, from where a common vacuum level puts them."}, "search": ["the learned potential PET-MAD, with D3's dispersion, relaxed 32 placings, and has a work of separation of 0.32 J/m² for this one", "ThSe₂ ends, before relaxing and in one cell of its face, in Se, Se at 1.3 Å, Th₂ at 2.1 Å, Se at 3.0 Å", "BN ends, before relaxing and in one cell of its face, in BN, BN at 1.3 Å, BN at 2.6 Å"], "other_endings": [], "bonding": "shortest distance across 2.72 Å (B–Se, the film's atom first); contacts within 1.17 times their covalent radii and 0.7 Å of both atoms' shortest: none", "structure": {"cell_A": [[4.432, 0.0, 0.0], [0.0, 18.171, 0.0], [0.0, 0.0, 51.2]], "symbols": "Se Se Th Th Se Se Se Se Th Th Se Se Se Se Th Th Se Se Se Se Th Th Se Se Se Se Th Th Se Se Se Se Th Th Se Se Se Se Th Th Se Se Se Se Th Th Se Se Se Se Th Th Se Se Se Se Th Th Se Se Se Se Th Th Se Se Se Se Th Th Se Se B N B N B N B N B N B N B N B N B N B N B N B N B N B N B N B N B N B N B N B N B N B N B N B N B N B N B N B N B N B N B N B N B N B N B N B N B N B N B N B N B N B N B N B N B N B N B N B N B N B N B N B N B N B N B N B N B N B N B N B N B N B N B N B N B N B N B N B N B N B N B N B N B N B N B N B N B N B N B N B N B N B N B N B N B N B N B N B N B N B N B N B N B N B N B N B N B N B N B N", "substrate_atoms": 72, "positions_from_the_learned_potential_A": [[3.33, 1.84, 6.79], [1.11, 4.71, 7.41], [3.32, 5.6, 8.94], [1.11, 1.56, 8.53], [3.33, 8.45, 9.14], [3.32, 3.06, 10.38], [1.11, 6.16, 10.97], [1.11, 0.64, 11.53], [3.32, 7.98, 12.47], [1.11, 3.44, 12.5], [3.32, 5.18, 13.32], [3.32, 1.49, 14.17], [1.11, 7.59, 14.61], [1.11, 3.9, 15.46], [3.32, 5.64, 16.28], [1.11, 1.1, 16.31], [3.32, 8.45, 17.13], [3.32, 3.05, 17.98], [1.11, 6.04, 18.41], [1.11, 0.64, 19.26], [3.32, 7.98, 20.08], [1.11, 3.44, 20.11], [3.32, 5.18, 20.93], [3.32, 1.49, 21.78], [1.11, 7.59, 22.22], [1.11, 3.9, 23.07], [3.32, 5.64, 23.89], [1.13, 1.11, 23.96], [3.29, 8.51, 24.93], [3.27, 3.02, 25.48], [1.13, 6.02, 25.95], [1.17, 0.57, 26.94], [2.99, 7.59, 27.74], [0.94, 3.43, 27.69], [3.15, 2.73, 29.25], [0.66, 6.18, 29.1], [3.33, 10.93, 6.79], [1.11, 13.8, 7.41], [3.32, 14.68, 8.94], [1.11, 10.64, 8.53], [3.33, 17.54, 9.14], [3.32, 12.14, 10.38], [1.11, 15.25, 10.97], [1.11, 9.72, 11.53], [3.32, 17.07, 12.47], [1.11, 12.53, 12.5], [3.32, 14.27, 13.32], [3.32, 10.58, 14.17], [1.11, 16.68, 14.61], [1.11, 12.99, 15.46], [3.32, 14.73, 16.28], [1.11, 10.19, 16.31], [3.32, 17.53, 17.13], [3.32, 12.14, 17.98], [1.11, 15.12, 18.41], [1.11, 9.72, 19.26], [3.32, 17.07, 20.08], [1.11, 12.53, 20.11], [3.32, 14.27, 20.93], [3.32, 10.58, 21.78], [1.11, 16.68, 22.22], [1.11, 12.99, 23.07], [3.32, 14.73, 23.89], [1.08, 10.19, 23.88], [3.35, 17.49, 24.77], [3.37, 11.95, 25.58], [1.15, 15.04, 26.04], [0.89, 9.65, 27.99], [3.48, 16.82, 27.77], [1.22, 12.55, 27.63], [3.45, 13.86, 28.86], [1.32, 16.94, 29.58], [3.71, 18.16, 44.18], [3.91, 16.77, 44.41], [3.12, 16.25, 43.16], [1.66, 16.76, 43.14], [0.91, 16.25, 41.82], [3.86, 16.75, 41.84], [3.12, 16.26, 40.57], [1.65, 16.75, 40.57], [3.86, 0.1, 39.29], [3.86, 16.75, 39.29], [3.12, 16.26, 38.01], [1.65, 16.75, 38.01], [0.91, 16.26, 36.73], [3.86, 16.75, 36.73], [3.12, 16.26, 35.45], [1.65, 16.75, 35.45], [0.9, 16.26, 34.16], [3.86, 16.75, 34.18], [3.11, 16.25, 32.85], [1.64, 16.75, 32.86], [0.8, 16.19, 31.62], [3.86, 16.76, 31.64], [0.75, 16.15, 44.18], [0.95, 14.75, 44.41], [0.17, 14.23, 43.16], [3.14, 14.74, 43.14], [2.38, 14.23, 41.82], [0.91, 14.73, 41.84], [0.17, 14.24, 40.57], [3.12, 14.73, 40.57], [0.91, 16.26, 39.29], [0.91, 14.73, 39.29], [0.17, 14.24, 38.01], [3.12, 14.73, 38.01], [2.39, 14.24, 36.73], [0.91, 14.73, 36.73], [0.17, 14.24, 35.45], [3.12, 14.73, 35.45], [2.38, 14.24, 34.19], [0.91, 14.74, 34.17], [0.17, 14.24, 32.84], [3.13, 14.73, 32.86], [2.2, 14.12, 31.83], [0.93, 14.73, 31.62], [3.71, 12.11, 44.18], [3.91, 10.71, 44.41], [3.12, 10.19, 43.16], [1.66, 10.7, 43.14], [0.91, 10.2, 41.82], [3.86, 10.7, 41.84], [3.12, 10.2, 40.57], [1.65, 10.7, 40.57], [3.86, 12.22, 39.29], [3.86, 10.7, 39.29], [3.12, 10.2, 38.01], [1.65, 10.7, 38.01], [0.91, 10.2, 36.73], [3.86, 10.7, 36.73], [3.12, 10.2, 35.45], [1.65, 10.7, 35.45], [0.91, 10.2, 34.2], [3.86, 10.7, 34.17], [3.12, 10.2, 32.87], [1.66, 10.7, 32.87], [0.75, 10.09, 31.84], [3.9, 10.71, 31.59], [2.23, 14.13, 44.18], [2.43, 12.73, 44.41], [1.64, 12.21, 43.16], [0.19, 12.72, 43.14], [3.86, 12.22, 41.82], [2.39, 12.71, 41.84], [1.65, 12.22, 40.57], [0.17, 12.72, 40.57], [2.39, 14.24, 39.29], [2.39, 12.72, 39.29], [1.65, 12.22, 38.01], [0.17, 12.72, 38.01], [3.86, 12.22, 36.73], [2.39, 12.72, 36.73], [1.65, 12.22, 35.45], [0.17, 12.72, 35.45], [3.86, 12.22, 34.19], [2.38, 12.71, 34.17], [1.64, 12.21, 32.86], [0.18, 12.72, 32.88], [3.7, 12.11, 31.84], [2.41, 12.71, 31.61], [0.75, 10.09, 44.18], [0.95, 8.69, 44.41], [0.17, 8.18, 43.16], [3.14, 8.69, 43.14], [2.38, 8.18, 41.82], [0.91, 8.68, 41.84], [0.17, 8.18, 40.57], [3.12, 8.68, 40.57], [0.91, 10.2, 39.29], [0.91, 8.68, 39.29], [0.17, 8.18, 38.01], [3.12, 8.68, 38.01], [2.39, 8.18, 36.73], [0.91, 8.68, 36.73], [0.17, 8.18, 35.45], [3.12, 8.68, 35.45], [2.39, 8.18, 34.2], [0.92, 8.68, 34.17], [0.18, 8.17, 32.86], [3.15, 8.69, 32.88], [2.25, 8.09, 31.85], [0.96, 8.69, 31.59], [3.71, 6.05, 44.18], [3.91, 4.65, 44.41], [3.12, 4.14, 43.16], [1.66, 4.65, 43.14], [0.91, 4.14, 41.82], [3.86, 4.64, 41.84], [3.12, 4.14, 40.57], [1.65, 4.64, 40.57], [3.86, 6.16, 39.29], [3.86, 4.64, 39.29], [3.12, 4.14, 38.01], [1.65, 4.64, 38.01], [0.91, 4.14, 36.73], [3.86, 4.64, 36.73], [3.12, 4.14, 35.45], [1.65, 4.64, 35.45], [0.91, 4.14, 34.19], [3.86, 4.64, 34.18], [3.13, 4.14, 32.85], [1.67, 4.66, 32.87], [0.75, 4.03, 31.85], [3.91, 4.67, 31.65], [2.23, 8.07, 44.18], [2.43, 6.67, 44.41], [1.64, 6.16, 43.16], [0.19, 6.67, 43.14], [3.86, 6.16, 41.82], [2.39, 6.66, 41.84], [1.65, 6.16, 40.57], [0.17, 6.66, 40.57], [2.39, 8.18, 39.29], [2.39, 6.66, 39.29], [1.65, 6.16, 38.01], [0.17, 6.66, 38.01], [3.86, 6.16, 36.73], [2.39, 6.66, 36.73], [1.65, 6.16, 35.45], [0.17, 6.66, 35.45], [3.87, 6.16, 34.19], [2.39, 6.66, 34.17], [1.66, 6.16, 32.85], [0.2, 6.67, 32.87], [3.75, 6.06, 31.82], [2.47, 6.69, 31.61], [0.75, 4.03, 44.18], [0.95, 2.64, 44.41], [0.17, 2.12, 43.16], [3.14, 2.63, 43.14], [2.38, 2.12, 41.82], [0.91, 2.62, 41.84], [0.17, 2.12, 40.57], [3.12, 2.62, 40.57], [0.91, 4.14, 39.29], [0.91, 2.62, 39.29], [0.17, 2.12, 38.01], [3.12, 2.62, 38.01], [2.39, 2.12, 36.73], [0.91, 2.62, 36.73], [0.17, 2.12, 35.45], [3.12, 2.62, 35.45], [2.38, 2.12, 34.18], [0.91, 2.62, 34.18], [0.17, 2.12, 32.86], [3.14, 2.64, 32.87], [2.26, 2.04, 31.78], [0.95, 2.64, 31.63], [2.23, 2.01, 44.18], [2.43, 0.62, 44.41], [1.64, 0.1, 43.16], [0.19, 0.61, 43.14], [3.86, 0.1, 41.82], [2.39, 0.6, 41.84], [1.65, 0.1, 40.57], [0.17, 0.6, 40.57], [2.39, 2.12, 39.29], [2.39, 0.6, 39.29], [1.65, 0.1, 38.01], [0.17, 0.6, 38.01], [3.86, 0.1, 36.73], [2.39, 0.6, 36.73], [1.65, 0.1, 35.45], [0.17, 0.6, 35.45], [3.86, 0.09, 34.19], [2.39, 0.6, 34.18], [1.64, 0.09, 32.85], [0.19, 0.61, 32.87], [3.69, 18.15, 31.85], [2.43, 0.62, 31.64]], "relaxed_positions_A": [[3.33, 1.84, 6.79], [1.11, 4.71, 7.41], [3.32, 5.6, 8.94], [1.11, 1.56, 8.53], [3.33, 8.45, 9.14], [3.32, 3.06, 10.38], [1.11, 6.16, 10.97], [1.11, 0.64, 11.53], [3.32, 7.98, 12.47], [1.11, 3.44, 12.5], [3.32, 5.18, 13.32], [3.32, 1.49, 14.17], [1.11, 7.59, 14.61], [1.11, 3.9, 15.46], [3.32, 5.64, 16.28], [1.11, 1.1, 16.31], [3.32, 8.45, 17.13], [3.32, 3.05, 17.98], [1.11, 6.04, 18.41], [1.11, 0.64, 19.26], [3.32, 7.98, 20.08], [1.11, 3.44, 20.11], [3.32, 5.18, 20.93], [3.32, 1.49, 21.78], [1.11, 7.59, 22.22], [1.11, 3.9, 23.07], [3.32, 5.64, 23.89], [1.12, 1.11, 24.0], [3.3, 8.51, 24.9], [3.3, 3.09, 25.49], [1.1, 6.06, 25.94], [1.14, 0.66, 26.95], [3.17, 7.58, 27.72], [1.0, 3.49, 27.67], [3.22, 2.96, 29.25], [0.89, 6.31, 29.15], [3.33, 10.93, 6.79], [1.11, 13.8, 7.41], [3.32, 14.68, 8.94], [1.11, 10.64, 8.53], [3.33, 17.54, 9.14], [3.32, 12.14, 10.38], [1.11, 15.25, 10.97], [1.11, 9.72, 11.53], [3.32, 17.07, 12.47], [1.11, 12.53, 12.5], [3.32, 14.27, 13.32], [3.32, 10.58, 14.17], [1.11, 16.68, 14.61], [1.11, 12.99, 15.46], [3.32, 14.73, 16.28], [1.11, 10.19, 16.31], [3.32, 17.53, 17.13], [3.32, 12.14, 17.98], [1.11, 15.12, 18.41], [1.11, 9.72, 19.26], [3.32, 17.07, 20.08], [1.11, 12.53, 20.11], [3.32, 14.27, 20.93], [3.32, 10.58, 21.78], [1.11, 16.68, 22.22], [1.11, 12.99, 23.07], [3.32, 14.73, 23.89], [1.09, 10.18, 23.91], [3.34, 17.5, 24.78], [3.34, 11.98, 25.52], [1.13, 15.09, 26.01], [1.02, 9.68, 27.7], [3.43, 16.86, 27.78], [1.16, 12.61, 27.56], [3.39, 13.77, 28.88], [1.24, 16.78, 29.53], [3.65, 18.17, 44.57], [3.85, 16.77, 44.8], [3.06, 16.26, 43.55], [1.6, 16.77, 43.53], [0.84, 16.26, 42.21], [3.8, 16.76, 42.23], [3.06, 16.26, 40.96], [1.59, 16.76, 40.96], [3.8, 0.11, 39.67], [3.8, 16.76, 39.67], [3.06, 16.26, 38.39], [1.59, 16.76, 38.39], [0.85, 16.26, 37.11], [3.8, 16.76, 37.11], [3.06, 16.26, 35.83], [1.59, 16.76, 35.83], [0.84, 16.26, 34.56], [3.79, 16.76, 34.56], [3.04, 16.25, 33.22], [1.58, 16.76, 33.24], [0.7, 16.16, 32.13], [3.82, 16.77, 32.0], [0.69, 16.15, 44.57], [0.89, 14.75, 44.8], [0.11, 14.24, 43.55], [3.08, 14.75, 43.53], [2.32, 14.24, 42.21], [0.85, 14.74, 42.23], [0.11, 14.24, 40.96], [3.06, 14.74, 40.96], [0.85, 16.26, 39.67], [0.85, 14.74, 39.67], [0.11, 14.24, 38.39], [3.06, 14.74, 38.39], [2.32, 14.24, 37.11], [0.85, 14.74, 37.11], [0.11, 14.24, 35.83], [3.06, 14.74, 35.83], [2.31, 14.24, 34.57], [0.84, 14.74, 34.56], [0.1, 14.24, 33.23], [3.07, 14.74, 33.25], [2.16, 14.13, 32.21], [0.87, 14.73, 31.99], [3.65, 12.11, 44.57], [3.85, 10.72, 44.8], [3.06, 10.2, 43.55], [1.6, 10.71, 43.53], [0.84, 10.2, 42.21], [3.8, 10.7, 42.23], [3.06, 10.2, 40.96], [1.59, 10.7, 40.96], [3.8, 12.22, 39.67], [3.8, 10.7, 39.67], [3.06, 10.2, 38.39], [1.59, 10.7, 38.39], [0.85, 10.2, 37.11], [3.8, 10.7, 37.11], [3.06, 10.2, 35.83], [1.59, 10.7, 35.83], [0.84, 10.2, 34.57], [3.8, 10.7, 34.56], [3.06, 10.2, 33.23], [1.6, 10.71, 33.25], [0.7, 10.1, 32.21], [3.85, 10.72, 31.97], [2.17, 14.13, 44.57], [2.37, 12.74, 44.8], [1.58, 12.22, 43.55], [0.12, 12.73, 43.53], [3.8, 12.22, 42.21], [2.32, 12.72, 42.23], [1.59, 12.22, 40.96], [0.11, 12.72, 40.96], [2.32, 14.24, 39.67], [2.32, 12.72, 39.67], [1.59, 12.22, 38.39], [0.11, 12.72, 38.39], [3.8, 12.22, 37.11], [2.32, 12.72, 37.11], [1.59, 12.22, 35.83], [0.11, 12.72, 35.83], [3.79, 12.22, 34.57], [2.32, 12.72, 34.56], [1.57, 12.22, 33.23], [0.11, 12.72, 33.26], [3.65, 12.12, 32.21], [2.36, 12.72, 31.99], [0.69, 10.09, 44.57], [0.89, 8.7, 44.8], [0.11, 8.18, 43.55], [3.08, 8.69, 43.53], [2.32, 8.18, 42.21], [0.85, 8.68, 42.23], [0.11, 8.19, 40.96], [3.06, 8.68, 40.96], [0.85, 10.2, 39.67], [0.85, 8.68, 39.67], [0.11, 8.19, 38.39], [3.06, 8.68, 38.39], [2.32, 8.19, 37.11], [0.85, 8.68, 37.11], [0.11, 8.19, 35.83], [3.06, 8.68, 35.83], [2.32, 8.18, 34.57], [0.85, 8.68, 34.56], [0.11, 8.18, 33.23], [3.08, 8.69, 33.25], [2.19, 8.08, 32.22], [0.9, 8.7, 31.98], [3.65, 6.06, 44.57], [3.85, 4.66, 44.8], [3.06, 4.14, 43.55], [1.6, 4.65, 43.53], [0.84, 4.15, 42.21], [3.8, 4.64, 42.23], [3.06, 4.15, 40.96], [1.59, 4.65, 40.96], [3.8, 6.17, 39.67], [3.8, 4.65, 39.67], [3.06, 4.15, 38.39], [1.59, 4.65, 38.39], [0.85, 4.15, 37.11], [3.8, 4.65, 37.11], [3.06, 4.15, 35.83], [1.59, 4.65, 35.83], [0.84, 4.14, 34.57], [3.8, 4.65, 34.56], [3.06, 4.14, 33.23], [1.6, 4.66, 33.25], [0.7, 4.04, 32.21], [3.85, 4.67, 32.01], [2.17, 8.08, 44.57], [2.37, 6.68, 44.8], [1.58, 6.16, 43.55], [0.12, 6.67, 43.53], [3.8, 6.16, 42.21], [2.32, 6.66, 42.23], [1.59, 6.17, 40.96], [0.11, 6.66, 40.96], [2.32, 8.19, 39.67], [2.32, 6.66, 39.67], [1.59, 6.17, 38.39], [0.11, 6.66, 38.39], [3.8, 6.17, 37.11], [2.32, 6.66, 37.11], [1.59, 6.17, 35.83], [0.11, 6.66, 35.83], [3.8, 6.16, 34.57], [2.33, 6.66, 34.56], [1.59, 6.16, 33.23], [0.13, 6.68, 33.25], [3.67, 6.06, 32.21], [2.39, 6.69, 32.0], [0.69, 4.04, 44.57], [0.89, 2.64, 44.8], [0.11, 2.12, 43.55], [3.08, 2.63, 43.53], [2.32, 2.13, 42.21], [0.85, 2.63, 42.23], [0.11, 2.13, 40.96], [3.06, 2.63, 40.96], [0.85, 4.15, 39.67], [0.85, 2.63, 39.67], [0.11, 2.13, 38.39], [3.06, 2.63, 38.39], [2.32, 2.13, 37.11], [0.85, 2.63, 37.11], [0.11, 2.13, 35.83], [3.06, 2.63, 35.83], [2.32, 2.12, 34.57], [0.84, 2.63, 34.56], [0.1, 2.12, 33.22], [3.08, 2.64, 33.25], [2.18, 2.03, 32.19], [0.89, 2.65, 31.99], [2.17, 2.02, 44.57], [2.37, 0.62, 44.8], [1.58, 0.11, 43.55], [0.12, 0.62, 43.53], [3.8, 0.11, 42.21], [2.32, 0.61, 42.23], [1.59, 0.11, 40.96], [0.11, 0.61, 40.96], [2.32, 2.13, 39.67], [2.32, 0.61, 39.67], [1.59, 0.11, 38.39], [0.11, 0.61, 38.39], [3.8, 0.11, 37.11], [2.32, 0.61, 37.11], [1.59, 0.11, 35.83], [0.11, 0.61, 35.83], [3.79, 0.1, 34.57], [2.32, 0.6, 34.56], [1.57, 0.1, 33.22], [0.12, 0.61, 33.25], [3.64, 18.17, 32.21], [2.37, 0.63, 31.99]], "largest_force_eV_per_A": 0.041}, "notes_on_the_results": {"warnings": ["The joined cell has rearranged, moving an atom of Se in ThSe₂ by 2.3 Å, and another search could end elsewhere."]}, "run_times": ["structure search with the learned potential PET-MAD and D3 (270 atoms): 1,051 s on 16 vCPUs (AMD EPYC).", "r²SCAN+rVV10 potentials and edges of a bulk crystal in our DFT code, 2 runs (2 to 12 atoms): 5 to 7 s each on 16 vCPUs (AMD EPYC).", "HSE06 band edges of a bulk crystal in our DFT code, 2 runs (2 to 12 atoms): 6 to 12 s each on 16 vCPUs (AMD EPYC).", "r²SCAN+rVV10 relaxation of a slab in our DFT code, 4 runs (72 to 270 atoms): 151 to 2,868 s each on 16 vCPUs (AMD EPYC).", "r²SCAN+rVV10 single point of a slab in our DFT code, 3 runs (72 to 270 atoms): 68 to 448 s each on 16 vCPUs (AMD EPYC)."]}